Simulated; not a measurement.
{"material": "Pm-3m Ca₃SnO(110) on Cmc2₁ Si₂N₂O(110)", "family": "junctions of semiconductors and insulators", "design": {"substrate": "Si2N2O", "film": "Ca3SnO", "fit": 1}, "method": "One abrupt interface between two stoichiometric slabs in vacuum, at 0 K, with the film strained to the substrate. Indices are on the axes of each space group's standard setting. Each crystal was relaxed beforehand in r²SCAN+rVV10 in VASP. The learned potential PET-MAD ranked its faces and endings, and with D3 chose the arrangement, and but for magnetic metals and some other magnets set the film's thinning and inner displacements and each slab's far face, which DFT holds as they are. r²SCAN+rVV10 in our DFT code (PAW, 480 eV, dipole correction) relaxed up to 6 Å on each side of the interface, and the same atoms of each slab alone, for up to three pairs of endings. The values are those of the pair with the highest work of separation less the cost of its two cuts, which is the potential's less what the bare slabs gain in DFT. Band edges are those of the unstrained bulk crystals in HSE06, plus any spin–orbit shift from r²SCAN in VASP, lined up by the atoms' potentials in each slab's middle, and followed to the interface along any field there.", "check_against_measurements": {"summary": "The valence offsets were compared with published measurements on 103 pairs, whatever face was measured, and the conduction offsets on 40, many of them derived from measured gaps. They were 0.91 and 0.93 eV off (root mean square). Half of the valence offsets were within 0.38 eV, but 19 missed by over 1 eV, and the worst by 3.9 eV. Sorted afterwards, those with a face that is said to be made neutral by a partly filled plane, or with a warning of a field, did no better than predicting no change, and those with a gap of over 6 eV were about 1.2 eV off. The work and the dipole are unchecked. About a fifth of the library was added after this comparison: most of its magnets, ordered alloys and semimetals, every crystal of over 24 atoms, and those with Pr, Nd or a noble gas.", "properties": {"valence offset": {"bar": "missed, with a mean error in a change of 0.92 eV, against a bar of 0.35 and 1.76 for predicting no change", "least_change_taken_as_resolved": "0.95 eV"}, "conduction offset": {"bar": "missed, with a mean error in a change of 0.70 eV, against a bar of 0.35 and 1.42 for predicting no change", "least_change_taken_as_resolved": "0.95 eV"}}}, "warnings": ["Nothing tests how far the two crystals would react in time, or whether this interface could be grown. Other faces, endings or oxygen contents can give very different values."], "caution": "Some of these results are doubtful; see the notes after them.", "substrate": {"formula": "Si2N2O", "space_group": "Cmc2_1", "lattice_lengths_A": [8.874, 5.489, 4.849], "face": "(110)", "cells_in_the_ending": 1, "outer_planes_before_relaxing": "SiN, O at 0.6 Å, N at 1.2 Å, Si₂ at 1.6 Å", "on_the_relaxed_bare_face": "each element's outermost atom lies at a depth of 0.0 Å for N, 0.4 Å for Si and 0.5 Å for O", "hse06_gap_eV": 6.65, "r2scan_rvv10_gap_without_spin_orbit_coupling_eV": 5.54, "spin_orbit_coupling_included": false, "bare_ionisation_energy_eV": 7.83, "bare_electron_affinity_eV": 1.18}, "film": {"formula": "Ca3SnO", "space_group": "Pm-3m", "lattice_lengths_A": [4.809, 4.809, 4.809], "face": "(110)", "cells_in_the_ending": 1, "outer_planes_before_relaxing": "Ca, CaSnO at 1.7 Å (the cut goes through a plane of Ca₂, and leaves it partly filled, with Ca)", "on_the_relaxed_bare_face": "each element's outermost atom lies at a depth of 0.0 Å for Ca, 1.3 Å for O and 1.4 Å for Sn", "note": "The lattice lengths are the unstrained crystal's, and the bare levels the strained film's.", "hse06_gap_eV": 0.24, "r2scan_rvv10_gap_without_spin_orbit_coupling_eV": 0.12, "spin_orbit_coupling_included": true, "bare_ionisation_energy_eV": 1.95, "bare_electron_affinity_eV": 1.71}, "fit": "3 cells of Ca₃SnO(110) on 4 of Si₂N₂O(110), with [001] along [001], in 101.2 Å² and 265 atoms; the film is strained by +2.3% and +0.8% in the plane and −0.4% along its normal", "values": {"valence_offset_eV": 3.43, "conduction_offset_eV": -2.98, "work_of_separation_J_per_m2": 1.89, "shortest_distance_across_A": 2.35, "interface_dipole_eV": -2.45, "alignment": "straddling (type I), with the lower conduction edge in Ca₃SnO and the higher valence edge in Ca₃SnO"}, "standard_errors": {}, "definitions": {"valence_offset_eV": "The film's valence edge less the substrate's.", "conduction_offset_eV": "The film's conduction edge less the substrate's.", "work_of_separation_J_per_m2": "The energy to part the interface into two relaxed slabs, with the film still strained.", "shortest_distance_across_A": "The shortest distance between an atom of the substrate and one of the film.", "interface_dipole_eV": "How far joining raises the film's levels against the substrate's, from where a common vacuum level puts them."}, "search": ["the learned potential PET-MAD, with D3's dispersion, relaxed 32 placings, and has a work of separation of 1.89 J/m² for this one", "Si₂N₂O ends, before relaxing and in one cell of its face, in SiN, O at 0.6 Å, N at 1.2 Å, Si₂ at 1.6 Å", "Ca₃SnO ends, before relaxing and in one cell of its face, in Ca, CaSnO at 1.7 Å (the cut goes through a plane of Ca₂, and leaves it partly filled, with Ca)"], "other_endings": [], "bonding": "shortest distance across 2.35 Å (Ca–N, the film's atom first); contacts within 1.17 times their covalent radii and 0.7 Å of both atoms' shortest: Ca–N 7.9 per nm² at 2.35–2.72 Å, Ca–O 4.0 per nm² at 2.45–2.49 Å, Sn–Si 2.0 per nm² at 2.59–2.78 Å, Ca–Si 5.9 per nm² at 2.84–3.18 Å", "structure": {"cell_A": [[4.849, 0.0, 0.0], [0.0, 20.87, 0.0], [0.0, 0.0, 56.0]], "symbols": "N Si O N Si Si N O Si N N Si O N Si Si N O Si N N Si O N Si Si N O Si N N Si O N Si Si N O Si N N Si O N Si Si N O Si N N Si O N Si Si N O Si N N Si O N Si Si N O Si N N Si O N Si Si N O Si N N Si O N Si Si N O Si N N Si O N Si Si N O Si N N Si O N Si Si N O Si N N Si O N Si Si N O Si N N Si O N Si Si N O Si N N Si O N Si Si N O Si N N Si O N Si Si N O Si N N Si O N Si Si N O Si N Ca Ca Sn O Ca Ca Ca Sn O Ca Ca Ca Sn O Ca Ca Ca Sn O Ca Ca Ca Sn O Ca Ca Ca Sn O Ca Ca Ca Sn O Ca Ca Ca Sn O Ca Ca Ca Sn O Ca Ca Ca Sn O Ca Ca Ca Sn O Ca Ca Ca Sn O Ca Ca Ca Sn O Ca Ca Ca Sn O Ca Ca Ca Sn O Ca Ca Ca Sn O Ca Ca Ca Sn O Ca Ca Ca Sn O Ca Ca Ca Sn O Ca Ca Ca Sn O Ca Ca Ca Sn O Ca", "substrate_atoms": 160, "positions_from_the_learned_potential_A": [[0.73, 2.26, 7.39], [2.23, 2.62, 7.81], [2.81, 4.1, 7.92], [3.18, 1.46, 8.55], [0.03, 1.68, 8.79], [2.43, 5.22, 9.07], [0.75, 0.19, 9.36], [0.22, 2.77, 10.03], [4.85, 4.31, 10.48], [3.17, 4.71, 10.54], [0.75, 4.51, 12.02], [2.42, 4.88, 12.08], [2.68, 1.17, 12.61], [3.17, 3.77, 13.17], [4.85, 4.01, 13.49], [2.42, 2.33, 13.72], [0.75, 2.56, 14.04], [0.25, 5.16, 14.6], [4.85, 1.45, 15.14], [3.17, 1.84, 15.2], [0.75, 1.61, 16.68], [2.42, 1.99, 16.74], [2.68, 3.5, 17.28], [3.17, 0.89, 17.84], [4.85, 1.12, 18.15], [2.42, 4.66, 18.39], [0.75, 4.89, 18.71], [0.25, 2.27, 19.27], [4.84, 3.79, 19.76], [3.18, 4.2, 19.86], [0.77, 3.99, 21.25], [2.41, 4.46, 21.36], [2.64, 0.73, 21.65], [3.18, 3.37, 22.5], [0.05, 3.48, 22.69], [2.47, 1.78, 22.87], [0.81, 2.06, 23.2], [0.5, 4.61, 23.8], [0.03, 1.02, 24.4], [3.2, 1.29, 24.29], [0.73, 7.48, 7.39], [2.23, 7.84, 7.81], [2.81, 9.32, 7.92], [3.18, 6.68, 8.55], [0.03, 6.9, 8.79], [2.43, 10.44, 9.07], [0.75, 5.41, 9.36], [0.22, 7.99, 10.03], [4.85, 9.53, 10.48], [3.17, 9.93, 10.54], [0.75, 9.72, 12.02], [2.42, 10.1, 12.08], [2.68, 6.39, 12.61], [3.17, 8.99, 13.17], [4.85, 9.22, 13.49], [2.42, 7.55, 13.72], [0.75, 7.78, 14.04], [0.25, 10.38, 14.6], [4.85, 6.67, 15.14], [3.17, 7.06, 15.2], [0.75, 6.82, 16.68], [2.42, 7.21, 16.74], [2.68, 8.72, 17.28], [3.17, 6.1, 17.84], [4.85, 6.34, 18.15], [2.42, 9.88, 18.39], [0.75, 10.11, 18.71], [0.25, 7.49, 19.27], [0.0, 9.0, 19.84], [3.17, 9.37, 19.9], [0.74, 9.12, 21.43], [2.42, 9.55, 21.46], [2.45, 6.01, 21.82], [3.16, 8.48, 22.65], [4.83, 8.72, 22.95], [2.41, 6.97, 23.17], [0.75, 7.33, 23.71], [0.26, 9.92, 24.08], [4.78, 5.99, 24.58], [3.14, 6.14, 24.41], [0.73, 12.69, 7.39], [2.23, 13.06, 7.81], [2.81, 14.54, 7.92], [3.18, 11.9, 8.55], [0.03, 12.12, 8.79], [2.43, 15.66, 9.07], [0.75, 10.62, 9.36], [0.22, 13.2, 10.03], [4.85, 14.75, 10.48], [3.17, 15.14, 10.54], [0.75, 14.94, 12.02], [2.42, 15.31, 12.08], [2.68, 11.61, 12.61], [3.17, 14.21, 13.17], [4.85, 14.44, 13.49], [2.42, 12.76, 13.72], [0.75, 12.99, 14.04], [0.25, 15.59, 14.6], [4.85, 11.89, 15.14], [3.17, 12.28, 15.2], [0.75, 12.04, 16.68], [2.42, 12.43, 16.74], [2.68, 13.94, 17.28], [3.17, 11.32, 17.84], [4.85, 11.55, 18.15], [2.42, 15.09, 18.39], [0.75, 15.32, 18.71], [0.25, 12.71, 19.27], [0.0, 14.22, 19.82], [3.17, 14.59, 19.87], [0.74, 14.46, 21.38], [2.42, 14.87, 21.38], [2.62, 11.11, 21.89], [3.16, 13.83, 22.57], [0.02, 13.99, 22.89], [2.46, 12.24, 23.06], [0.79, 12.56, 23.44], [0.31, 15.09, 24.23], [4.79, 11.52, 24.62], [3.19, 11.96, 24.51], [0.73, 17.91, 7.39], [2.23, 18.27, 7.81], [2.81, 19.76, 7.92], [3.18, 17.11, 8.55], [0.03, 17.34, 8.79], [2.43, 0.01, 9.07], [0.75, 15.84, 9.36], [0.22, 18.42, 10.03], [4.85, 19.97, 10.48], [3.17, 20.36, 10.54], [0.75, 20.16, 12.02], [2.42, 20.53, 12.08], [2.68, 16.83, 12.61], [3.17, 19.43, 13.17], [4.85, 19.66, 13.49], [2.42, 17.98, 13.72], [0.75, 18.21, 14.04], [0.25, 20.81, 14.6], [4.85, 17.11, 15.14], [3.17, 17.49, 15.2], [0.75, 17.26, 16.68], [2.42, 17.64, 16.74], [2.68, 19.16, 17.28], [3.17, 16.54, 17.84], [4.85, 16.77, 18.15], [2.42, 20.31, 18.39], [0.75, 20.54, 18.71], [0.25, 17.92, 19.27], [4.84, 19.43, 19.77], [3.17, 19.76, 19.85], [0.74, 19.6, 21.3], [2.4, 20.01, 21.36], [2.58, 16.45, 21.71], [3.12, 19.01, 22.61], [4.84, 19.14, 22.77], [2.39, 17.42, 23.02], [0.7, 17.69, 23.32], [0.42, 20.31, 23.84], [4.72, 16.8, 24.57], [3.06, 16.75, 24.39], [2.74, 20.0, 48.61], [0.31, 1.28, 47.28], [0.31, 4.77, 47.22], [2.73, 0.99, 47.27], [2.74, 3.05, 45.81], [2.74, 20.43, 45.44], [0.31, 4.66, 43.89], [0.31, 1.27, 43.88], [2.74, 4.7, 43.86], [2.74, 20.35, 42.22], [2.74, 2.96, 42.22], [0.32, 1.22, 40.53], [0.32, 4.7, 40.53], [2.74, 1.22, 40.53], [2.74, 2.96, 38.83], [2.74, 20.35, 38.83], [0.32, 4.7, 37.14], [0.32, 1.22, 37.14], [2.74, 4.7, 37.14], [2.74, 20.35, 35.45], [2.74, 2.96, 35.45], [0.32, 1.22, 33.75], [0.32, 4.7, 33.75], [2.74, 1.22, 33.75], [2.74, 2.96, 32.06], [2.74, 20.35, 32.06], [0.31, 4.85, 30.34], [0.29, 1.2, 30.47], [2.73, 4.65, 30.48], [2.7, 20.33, 28.74], [2.7, 3.02, 28.69], [0.25, 1.31, 27.22], [0.29, 4.85, 27.06], [2.64, 1.15, 27.38], [2.45, 20.14, 25.26], [2.74, 13.04, 48.61], [0.31, 15.19, 47.28], [0.31, 18.68, 47.22], [2.73, 14.9, 47.27], [2.74, 16.96, 45.81], [2.74, 13.47, 45.44], [0.31, 18.57, 43.89], [0.31, 15.18, 43.88], [2.74, 18.61, 43.86], [2.74, 13.4, 42.22], [2.74, 16.88, 42.22], [0.32, 15.14, 40.53], [0.32, 18.61, 40.53], [2.74, 15.14, 40.53], [2.74, 16.88, 38.83], [2.74, 13.4, 38.83], [0.32, 18.61, 37.14], [0.32, 15.14, 37.14], [2.74, 18.61, 37.14], [2.74, 13.4, 35.45], [2.74, 16.88, 35.45], [0.32, 15.14, 33.75], [0.32, 18.61, 33.75], [2.74, 15.14, 33.75], [2.74, 16.88, 32.06], [2.74, 13.4, 32.06], [0.29, 18.54, 30.38], [0.31, 15.15, 30.47], [2.71, 18.59, 30.43], [2.77, 13.39, 28.72], [2.69, 16.88, 28.56], [0.26, 15.13, 27.22], [0.22, 18.38, 26.98], [2.73, 15.06, 27.23], [2.53, 14.29, 25.11], [2.74, 6.09, 48.61], [0.31, 8.24, 47.28], [0.31, 11.72, 47.22], [2.73, 7.94, 47.27], [2.74, 10.0, 45.81], [2.74, 6.51, 45.44], [0.31, 11.61, 43.89], [0.31, 8.23, 43.88], [2.74, 11.66, 43.86], [2.74, 6.44, 42.22], [2.74, 9.92, 42.22], [0.32, 8.18, 40.53], [0.32, 11.66, 40.53], [2.74, 8.18, 40.53], [2.74, 9.92, 38.83], [2.74, 6.44, 38.83], [0.32, 11.66, 37.14], [0.32, 8.18, 37.14], [2.74, 11.66, 37.14], [2.74, 6.44, 35.45], [2.74, 9.92, 35.45], [0.32, 8.18, 33.75], [0.32, 11.66, 33.75], [2.74, 8.18, 33.75], [2.74, 9.92, 32.06], [2.74, 6.44, 32.06], [0.35, 11.61, 30.37], [0.34, 8.23, 30.44], [2.76, 11.69, 30.46], [2.79, 6.68, 28.24], [2.91, 9.97, 28.48], [0.72, 8.64, 26.15], [0.52, 11.85, 27.12], [2.76, 8.43, 26.99], [2.5, 3.85, 25.05]], "relaxed_positions_A": [[0.73, 2.26, 7.39], [2.23, 2.62, 7.81], [2.81, 4.1, 7.92], [3.18, 1.46, 8.55], [0.03, 1.68, 8.79], [2.43, 5.22, 9.07], [0.75, 0.19, 9.36], [0.22, 2.77, 10.03], [4.85, 4.31, 10.48], [3.17, 4.71, 10.54], [0.75, 4.51, 12.02], [2.42, 4.88, 12.08], [2.68, 1.17, 12.61], [3.17, 3.77, 13.17], [4.85, 4.01, 13.49], [2.42, 2.33, 13.72], [0.75, 2.56, 14.04], [0.25, 5.16, 14.6], [4.85, 1.45, 15.14], [3.17, 1.84, 15.2], [0.75, 1.61, 16.68], [2.42, 1.99, 16.74], [2.68, 3.5, 17.28], [3.17, 0.89, 17.84], [4.85, 1.12, 18.15], [2.42, 4.66, 18.39], [0.75, 4.89, 18.71], [0.25, 2.27, 19.27], [4.84, 3.79, 19.77], [3.18, 4.2, 19.86], [0.76, 4.0, 21.26], [2.4, 4.47, 21.36], [2.66, 0.73, 21.66], [3.18, 3.39, 22.51], [0.05, 3.49, 22.7], [2.48, 1.8, 22.87], [0.81, 2.06, 23.2], [0.5, 4.6, 23.83], [0.05, 1.05, 24.43], [3.22, 1.33, 24.29], [0.73, 7.48, 7.39], [2.23, 7.84, 7.81], [2.81, 9.32, 7.92], [3.18, 6.68, 8.55], [0.03, 6.9, 8.79], [2.43, 10.44, 9.07], [0.75, 5.41, 9.36], [0.22, 7.99, 10.03], [4.85, 9.53, 10.48], [3.17, 9.93, 10.54], [0.75, 9.72, 12.02], [2.42, 10.1, 12.08], [2.68, 6.39, 12.61], [3.17, 8.99, 13.17], [4.85, 9.22, 13.49], [2.42, 7.55, 13.72], [0.75, 7.78, 14.04], [0.25, 10.38, 14.6], [4.85, 6.67, 15.14], [3.17, 7.06, 15.2], [0.75, 6.82, 16.68], [2.42, 7.21, 16.74], [2.68, 8.72, 17.28], [3.17, 6.1, 17.84], [4.85, 6.34, 18.15], [2.42, 9.88, 18.39], [0.75, 10.11, 18.71], [0.25, 7.49, 19.27], [-0.0, 8.99, 19.84], [3.17, 9.38, 19.9], [0.74, 9.12, 21.43], [2.42, 9.55, 21.47], [2.45, 6.03, 21.81], [3.16, 8.48, 22.65], [4.84, 8.72, 22.95], [2.41, 6.97, 23.17], [0.76, 7.33, 23.71], [0.26, 9.92, 24.08], [4.77, 5.98, 24.6], [3.13, 6.13, 24.42], [0.73, 12.69, 7.39], [2.23, 13.06, 7.81], [2.81, 14.54, 7.92], [3.18, 11.9, 8.55], [0.03, 12.12, 8.79], [2.43, 15.66, 9.07], [0.75, 10.62, 9.36], [0.22, 13.2, 10.03], [4.85, 14.75, 10.48], [3.17, 15.14, 10.54], [0.75, 14.94, 12.02], [2.42, 15.31, 12.08], [2.68, 11.61, 12.61], [3.17, 14.21, 13.17], [4.85, 14.44, 13.49], [2.42, 12.76, 13.72], [0.75, 12.99, 14.04], [0.25, 15.59, 14.6], [4.85, 11.89, 15.14], [3.17, 12.28, 15.2], [0.75, 12.04, 16.68], [2.42, 12.43, 16.74], [2.68, 13.94, 17.28], [3.17, 11.32, 17.84], [4.85, 11.55, 18.15], [2.42, 15.09, 18.39], [0.75, 15.32, 18.71], [0.25, 12.71, 19.27], [-0.0, 14.22, 19.82], [3.17, 14.59, 19.87], [0.74, 14.45, 21.38], [2.42, 14.88, 21.39], [2.63, 11.11, 21.9], [3.16, 13.84, 22.58], [0.02, 13.99, 22.89], [2.46, 12.24, 23.07], [0.79, 12.56, 23.44], [0.32, 15.09, 24.2], [4.78, 11.51, 24.6], [3.19, 11.97, 24.53], [0.73, 17.91, 7.39], [2.23, 18.27, 7.81], [2.81, 19.76, 7.92], [3.18, 17.11, 8.55], [0.03, 17.34, 8.79], [2.43, 0.01, 9.07], [0.75, 15.84, 9.36], [0.22, 18.42, 10.03], [4.85, 19.97, 10.48], [3.17, 20.36, 10.54], [0.75, 20.16, 12.02], [2.42, 20.53, 12.08], [2.68, 16.83, 12.61], [3.17, 19.43, 13.17], [4.85, 19.66, 13.49], [2.42, 17.98, 13.72], [0.75, 18.21, 14.04], [0.25, 20.81, 14.6], [4.85, 17.11, 15.14], [3.17, 17.49, 15.2], [0.75, 17.26, 16.68], [2.42, 17.64, 16.74], [2.68, 19.16, 17.28], [3.17, 16.54, 17.84], [4.85, 16.77, 18.15], [2.42, 20.31, 18.39], [0.75, 20.54, 18.71], [0.25, 17.92, 19.27], [4.84, 19.43, 19.78], [3.16, 19.77, 19.85], [0.74, 19.61, 21.31], [2.41, 20.02, 21.37], [2.58, 16.46, 21.73], [3.12, 19.02, 22.61], [4.84, 19.16, 22.78], [2.39, 17.44, 23.04], [0.7, 17.71, 23.34], [0.41, 20.33, 23.85], [4.73, 16.8, 24.58], [3.07, 16.75, 24.4], [2.73, 19.95, 48.62], [0.31, 1.23, 47.3], [0.31, 4.72, 47.24], [2.73, 0.94, 47.28], [2.74, 3.0, 45.83], [2.73, 20.38, 45.46], [0.31, 4.61, 43.91], [0.31, 1.22, 43.89], [2.73, 4.65, 43.88], [2.73, 20.3, 42.23], [2.73, 2.91, 42.23], [0.31, 1.17, 40.54], [0.31, 4.65, 40.54], [2.73, 1.17, 40.54], [2.73, 2.91, 38.85], [2.73, 20.3, 38.85], [0.31, 4.65, 37.15], [0.31, 1.17, 37.15], [2.73, 4.65, 37.15], [2.73, 20.3, 35.46], [2.73, 2.91, 35.46], [0.31, 1.17, 33.77], [0.31, 4.65, 33.77], [2.73, 1.17, 33.77], [2.73, 2.91, 32.08], [2.73, 20.3, 32.08], [0.3, 4.81, 30.36], [0.29, 1.15, 30.47], [2.72, 4.63, 30.46], [2.7, 20.31, 28.77], [2.69, 3.0, 28.69], [0.25, 1.31, 27.25], [0.27, 4.82, 27.1], [2.65, 1.11, 27.38], [2.41, 20.26, 25.34], [2.73, 12.99, 48.62], [0.31, 15.14, 47.3], [0.31, 18.63, 47.24], [2.73, 14.85, 47.28], [2.74, 16.91, 45.83], [2.73, 13.42, 45.46], [0.31, 18.52, 43.91], [0.31, 15.13, 43.89], [2.73, 18.56, 43.88], [2.73, 13.35, 42.23], [2.73, 16.83, 42.23], [0.31, 15.09, 40.54], [0.31, 18.57, 40.54], [2.73, 15.09, 40.54], [2.73, 16.83, 38.85], [2.73, 13.35, 38.85], [0.31, 18.57, 37.15], [0.31, 15.09, 37.15], [2.73, 18.57, 37.15], [2.73, 13.35, 35.46], [2.73, 16.83, 35.46], [0.31, 15.09, 33.77], [0.31, 18.57, 33.77], [2.73, 15.09, 33.77], [2.73, 16.83, 32.08], [2.73, 13.35, 32.08], [0.29, 18.5, 30.41], [0.32, 15.08, 30.49], [2.72, 18.54, 30.43], [2.76, 13.4, 28.76], [2.69, 16.87, 28.6], [0.27, 15.14, 27.26], [0.22, 18.39, 27.02], [2.74, 15.05, 27.25], [2.54, 14.36, 25.08], [2.73, 6.04, 48.62], [0.31, 8.19, 47.3], [0.31, 11.67, 47.24], [2.73, 7.89, 47.28], [2.74, 9.96, 45.83], [2.73, 6.46, 45.46], [0.31, 11.57, 43.91], [0.31, 8.18, 43.89], [2.73, 11.61, 43.88], [2.73, 6.39, 42.23], [2.73, 9.87, 42.23], [0.31, 8.13, 40.54], [0.31, 11.61, 40.54], [2.73, 8.13, 40.54], [2.73, 9.87, 38.85], [2.73, 6.39, 38.85], [0.31, 11.61, 37.15], [0.31, 8.13, 37.15], [2.73, 11.61, 37.15], [2.73, 6.39, 35.46], [2.73, 9.87, 35.46], [0.31, 8.13, 33.77], [0.31, 11.61, 33.77], [2.73, 8.13, 33.77], [2.73, 9.87, 32.08], [2.73, 6.39, 32.08], [0.35, 11.58, 30.39], [0.33, 8.19, 30.45], [2.77, 11.65, 30.44], [2.75, 6.62, 28.33], [2.88, 9.92, 28.55], [0.74, 8.58, 26.13], [0.51, 11.83, 27.11], [2.69, 8.39, 27.09], [2.48, 3.82, 25.04]], "largest_force_eV_per_A": 0.032}, "notes_on_the_results": {"warnings": ["Ca₃SnO's bare levels, and so the dipole, are those of its partly filled plane, and may be far from a real surface's. So may the line-up, where the crystals hardly bond.", "r²SCAN all but closes Ca₃SnO's gap, so its edges are less sure.", "The joined cell has next to no gap in r²SCAN, so the offsets depend on how the states there are filled.", "The joined cell has rearranged, moving an atom of Ca in Ca₃SnO by 2.6 Å, and another search could end elsewhere.", "The crystals have begun to react or mix, and the values include that. These atoms have lost at least half of their shortest bonds to their own crystal, and are bonded to the other: 1 Ca of Ca₃SnO (from O to O)."]}, "run_times": ["structure search with the learned potential PET-MAD and D3 (265 atoms): 773 s on 16 vCPUs (Intel Xeon).", "r²SCAN+rVV10 potentials and edges of a bulk crystal in our DFT code, 2 runs (5 to 10 atoms): 4 to 12 s each on 16 vCPUs (AMD EPYC).", "HSE06 band edges of a bulk crystal in our DFT code, 2 runs (5 to 10 atoms): 7 to 8 s each on 16 vCPUs (AMD EPYC).", "r²SCAN+rVV10 relaxation of a slab in our DFT code, 2 runs (160 to 265 atoms): 122 to 1,676 s each on 16 vCPUs (AMD EPYC, Intel Xeon).", "r²SCAN+rVV10 single point of a slab in our DFT code (265 atoms): 327 s on 60 vCPUs (Intel Xeon).", "r²SCAN+rVV10 single point of a slab in our DFT code (160 atoms): 104 s on 16 vCPUs (AMD EPYC).", "r²SCAN+rVV10 relaxation of a slab in our DFT code (105 atoms): 826 s on 16 vCPUs (AMD EPYC).", "r²SCAN+rVV10 single point of a slab in our DFT code (105 atoms): 750 s on 16 vCPUs (Intel Xeon)."]}